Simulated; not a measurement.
{"material": "Fm-3m ZrO₂(110) on P2₁/c TaON(100)", "family": "junctions of semiconductors and insulators", "design": {"substrate": "TaON", "film": "ZrO2 Fm-3m", "fit": 1}, "method": "One abrupt interface between two stoichiometric slabs in vacuum, at 0 K, with the film strained to the substrate. Indices are on the axes of each space group's standard setting. Each crystal was relaxed beforehand in r²SCAN+rVV10 in VASP. The learned potential PET-MAD ranked its faces and endings, and with D3 chose the arrangement, and but for magnetic metals and some other magnets set the film's thinning and inner displacements and each slab's far face, which DFT holds as they are. r²SCAN+rVV10 in our DFT code (PAW, 480 eV, dipole correction) relaxed up to 6 Å on each side of the interface, and the same atoms of each slab alone, for up to three pairs of endings. The values are those of the pair with the highest work of separation less the cost of its two cuts, which is the potential's less what the bare slabs gain in DFT. Band edges are those of the unstrained bulk crystals in HSE06, plus any spin–orbit shift from r²SCAN in VASP, lined up by the atoms' potentials in each slab's middle, and followed to the interface along any field there.", "check_against_measurements": {"summary": "The valence offsets were compared with published measurements on 103 pairs, whatever face was measured, and the conduction offsets on 40, many of them derived from measured gaps. They were 0.91 and 0.93 eV off (root mean square). Half of the valence offsets were within 0.38 eV, but 19 missed by over 1 eV, and the worst by 3.9 eV. Sorted afterwards, those with a face that is said to be made neutral by a partly filled plane, or with a warning of a field, did no better than predicting no change, and those with a gap of over 6 eV were about 1.2 eV off. The work and the dipole are unchecked. About a fifth of the library was added after this comparison: most of its magnets, ordered alloys and semimetals, every crystal of over 24 atoms, and those with Pr, Nd or a noble gas.", "properties": {"valence offset": {"bar": "missed, with a mean error in a change of 0.92 eV, against a bar of 0.35 and 1.76 for predicting no change", "least_change_taken_as_resolved": "0.95 eV"}, "conduction offset": {"bar": "missed, with a mean error in a change of 0.70 eV, against a bar of 0.35 and 1.42 for predicting no change", "least_change_taken_as_resolved": "0.95 eV"}}}, "known_limit": "Our DFT code often warns that a k-mesh, which is shifted off Γ, lacks the crystal's symmetry. For 107 bulk crystals with that warning, the HSE06 gaps were within 0.1 eV of VASP's. Its effect on the slabs is untested.", "warnings": ["Nothing tests how far the two crystals would react in time, or whether this interface could be grown. Other faces, endings or oxygen contents can give very different values."], "caution": "Some of these results are doubtful; see the notes after them.", "substrate": {"formula": "TaON", "space_group": "P2_1/c", "lattice_lengths_A": [4.957, 5.031, 5.174], "face": "(100)", "cells_in_the_ending": 1, "outer_planes_before_relaxing": "O₂, Ta₂ at 1.1 Å, N₂ at 1.9 Å, N₂ at 2.4 Å", "on_the_relaxed_bare_face": "each element's outermost atom lies at a depth of 0.0 Å for O, 1.1 Å for Ta and 1.7 Å for N", "hse06_gap_eV": 3.08, "r2scan_rvv10_gap_without_spin_orbit_coupling_eV": 2.31, "spin_orbit_coupling_included": true, "bare_ionisation_energy_eV": 7.83, "bare_electron_affinity_eV": 4.75}, "film": {"formula": "ZrO2", "space_group": "Fm-3m", "lattice_lengths_A": [5.081, 5.081, 5.081], "face": "(110)", "cells_in_the_ending": 1, "outer_planes_before_relaxing": "ZrO₂, ZrO₂ at 1.8 Å", "on_the_relaxed_bare_face": "each element's outermost atom lies at a depth of 0.0 Å for O and 0.8 Å for Zr", "note": "The lattice lengths are the unstrained crystal's, and the bare levels the strained film's.", "hse06_gap_eV": 5.0, "r2scan_rvv10_gap_without_spin_orbit_coupling_eV": 3.89, "spin_orbit_coupling_included": true, "bare_ionisation_energy_eV": 7.22, "bare_electron_affinity_eV": 2.22}, "fit": "3 cells of ZrO₂(110) on 2 of TaON(100), with [001] along [010], in 52.1 Å² and 195 atoms; the film is strained by −1.0% and −4.0% in the plane and +2.8% along its normal", "values": {"valence_offset_eV": -0.07, "conduction_offset_eV": 1.85, "work_of_separation_J_per_m2": 1.54, "shortest_distance_across_A": 1.83, "interface_dipole_eV": -0.68, "alignment": "between types I and II, as the two valence edges are nearly level"}, "standard_errors": {}, "definitions": {"valence_offset_eV": "The film's valence edge less the substrate's.", "conduction_offset_eV": "The film's conduction edge less the substrate's.", "work_of_separation_J_per_m2": "The energy to part the interface into two relaxed slabs, with the film still strained.", "shortest_distance_across_A": "The shortest distance between an atom of the substrate and one of the film.", "interface_dipole_eV": "How far joining raises the film's levels against the substrate's, from where a common vacuum level puts them."}, "search": ["the learned potential PET-MAD, with D3's dispersion, relaxed 32 placings, and has a work of separation of 1.56 J/m² for this one", "TaON ends, before relaxing and in one cell of its face, in O₂, Ta₂ at 1.1 Å, N₂ at 1.9 Å, N₂ at 2.4 Å", "ZrO₂ ends, before relaxing and in one cell of its face, in ZrO₂, ZrO₂ at 1.8 Å"], "other_endings": [], "bonding": "shortest distance across 1.83 Å (O–Ta, the film's atom first); contacts within 1.17 times their covalent radii and 0.7 Å of both atoms' shortest: O–Ta 1.9 per nm² at 1.83 Å, Zr–O 7.7 per nm² at 2.16–2.41 Å", "structure": {"cell_A": [[5.031, 0.0, 0.0], [0.0, 10.348, 0.0], [0.0, 0.0, 53.76]], "symbols": "O O Ta Ta N N N N Ta Ta O O O O Ta Ta N N N N Ta Ta O O O O Ta Ta N N N N Ta Ta O O O O Ta Ta N N N N Ta Ta O O O O Ta Ta N N N N Ta Ta O O O O Ta Ta N N N N Ta Ta O O O O Ta Ta N N N N Ta Ta O O O O Ta Ta N N N N Ta Ta O O Zr O O Zr O O Zr O O Zr O O Zr O O Zr O O Zr O O Zr O O Zr O O Zr O O Zr O O Zr O O Zr O O Zr O O Zr O O Zr O O Zr O O Zr O O Zr O O Zr O O Zr O O Zr O O Zr O O Zr O O Zr O O Zr O O Zr O O Zr O O Zr O O Zr O O Zr O O Zr O O Zr O O", "substrate_atoms": 96, "positions_from_the_learned_potential_A": [[1.17, 0.21, 7.05], [1.35, 2.8, 7.05], [0.36, 3.99, 8.19], [2.16, 1.4, 8.19], [3.77, 0.17, 8.78], [3.78, 2.76, 8.78], [1.29, 0.06, 9.53], [1.22, 2.64, 9.53], [4.75, 1.4, 10.15], [2.79, 3.99, 10.15], [4.15, 4.88, 11.27], [3.4, 2.29, 11.27], [0.86, 1.37, 11.93], [1.66, 3.96, 11.93], [0.22, 4.83, 13.03], [2.29, 2.24, 13.03], [3.74, 1.0, 13.76], [3.81, 3.58, 13.76], [1.29, 0.89, 14.32], [1.23, 3.47, 14.32], [4.81, 2.23, 15.05], [2.74, 4.81, 15.05], [4.17, 0.5, 16.18], [3.38, 3.08, 16.18], [0.86, 2.21, 16.79], [1.65, 4.8, 16.79], [0.22, 0.48, 17.92], [2.29, 3.06, 17.92], [3.74, 1.82, 18.65], [3.81, 4.41, 18.65], [1.29, 1.71, 19.21], [1.23, 4.3, 19.21], [4.81, 3.05, 19.94], [2.74, 0.46, 19.94], [4.18, 1.32, 21.05], [3.35, 3.9, 21.03], [0.85, 3.01, 21.7], [1.65, 0.43, 21.71], [0.24, 1.27, 22.82], [2.24, 3.87, 22.78], [3.71, 2.63, 23.46], [3.81, 0.08, 23.54], [1.24, 2.53, 24.18], [1.25, 5.11, 24.14], [4.71, 3.88, 24.71], [2.78, 1.28, 24.79], [3.84, 2.52, 25.97], [3.75, 5.09, 25.86], [1.17, 5.38, 7.05], [1.35, 7.97, 7.05], [0.36, 9.16, 8.19], [2.16, 6.58, 8.19], [3.77, 5.35, 8.78], [3.78, 7.93, 8.78], [1.29, 5.23, 9.53], [1.22, 7.82, 9.53], [4.75, 6.57, 10.15], [2.79, 9.16, 10.15], [4.15, 10.05, 11.27], [3.4, 7.46, 11.27], [0.86, 6.55, 11.93], [1.66, 9.13, 11.93], [0.22, 10.0, 13.03], [2.29, 7.42, 13.03], [3.74, 6.17, 13.76], [3.81, 8.76, 13.76], [1.29, 6.06, 14.32], [1.23, 8.65, 14.32], [4.81, 7.4, 15.05], [2.74, 9.99, 15.05], [4.17, 5.67, 16.18], [3.38, 8.26, 16.18], [0.86, 7.38, 16.79], [1.65, 9.97, 16.79], [0.22, 5.65, 17.92], [2.29, 8.24, 17.92], [3.74, 6.99, 18.65], [3.81, 9.58, 18.65], [1.29, 6.88, 19.21], [1.23, 9.47, 19.21], [4.81, 8.22, 19.94], [2.74, 5.64, 19.94], [4.19, 6.51, 21.04], [3.39, 9.1, 21.07], [0.91, 8.18, 21.7], [1.65, 5.6, 21.68], [0.26, 6.51, 22.79], [2.3, 9.07, 22.86], [3.76, 7.8, 23.47], [3.83, 5.19, 23.38], [1.28, 7.71, 24.18], [1.24, 10.31, 24.17], [4.85, 9.05, 25.07], [2.85, 6.47, 24.66], [3.84, 7.43, 26.01], [3.35, 10.13, 25.95], [3.49, 9.84, 46.35], [4.78, 1.22, 46.63], [2.34, 1.22, 46.71], [1.01, 1.22, 45.0], [2.19, 9.84, 44.78], [4.69, 9.84, 44.71], [3.99, 9.84, 42.69], [0.42, 1.22, 42.88], [2.9, 1.22, 42.75], [1.46, 1.22, 40.96], [2.74, 9.84, 40.96], [0.18, 9.84, 40.96], [3.97, 9.84, 39.12], [0.22, 1.22, 39.12], [2.69, 1.22, 39.12], [1.46, 1.22, 37.27], [2.74, 9.84, 37.27], [0.18, 9.84, 37.27], [3.97, 9.84, 35.42], [0.22, 1.22, 35.42], [2.69, 1.22, 35.42], [1.46, 1.22, 33.58], [2.74, 9.84, 33.58], [0.18, 9.84, 33.58], [4.03, 9.87, 31.72], [0.34, 1.14, 31.66], [2.84, 1.25, 31.84], [1.33, 1.22, 29.69], [2.75, 9.98, 29.95], [0.2, 9.66, 29.7], [3.86, 9.98, 28.05], [0.07, 1.31, 28.09], [2.57, 1.24, 27.99], [3.49, 2.94, 46.35], [4.78, 4.67, 46.63], [2.34, 4.66, 46.71], [1.01, 4.66, 45.0], [2.19, 2.94, 44.78], [4.69, 2.94, 44.71], [3.99, 2.94, 42.69], [0.42, 4.67, 42.88], [2.9, 4.67, 42.75], [1.46, 4.67, 40.96], [2.74, 2.94, 40.96], [0.18, 2.94, 40.96], [3.97, 2.94, 39.12], [0.22, 4.67, 39.12], [2.69, 4.67, 39.12], [1.46, 4.67, 37.27], [2.74, 2.94, 37.27], [0.18, 2.94, 37.27], [3.97, 2.94, 35.42], [0.22, 4.67, 35.42], [2.69, 4.67, 35.42], [1.46, 4.67, 33.58], [2.74, 2.94, 33.58], [0.18, 2.94, 33.58], [3.94, 2.94, 31.75], [0.32, 4.85, 31.59], [2.79, 4.63, 31.88], [1.31, 4.71, 29.65], [2.57, 2.96, 29.9], [0.03, 2.97, 29.94], [3.81, 2.93, 28.2], [0.09, 4.54, 27.98], [2.58, 4.68, 28.0], [3.49, 6.39, 46.35], [4.78, 8.12, 46.63], [2.34, 8.11, 46.71], [1.01, 8.11, 45.0], [2.19, 6.39, 44.78], [4.69, 6.39, 44.71], [3.99, 6.39, 42.69], [0.42, 8.11, 42.88], [2.9, 8.12, 42.75], [1.46, 8.12, 40.96], [2.74, 6.39, 40.96], [0.18, 6.39, 40.96], [3.97, 6.39, 39.12], [0.22, 8.12, 39.12], [2.69, 8.12, 39.12], [1.46, 8.12, 37.27], [2.74, 6.39, 37.27], [0.18, 6.39, 37.27], [3.97, 6.39, 35.42], [0.22, 8.12, 35.42], [2.69, 8.12, 35.42], [1.46, 8.12, 33.58], [2.74, 6.39, 33.58], [0.18, 6.39, 33.58], [3.94, 6.36, 31.82], [0.29, 8.05, 31.71], [2.75, 8.14, 31.72], [1.67, 8.13, 29.93], [2.83, 6.25, 29.96], [0.34, 6.67, 29.28], [3.85, 6.24, 27.93], [0.47, 9.19, 26.78], [2.92, 8.11, 28.24]], "relaxed_positions_A": [[1.17, 0.21, 7.05], [1.35, 2.8, 7.05], [0.36, 3.99, 8.19], [2.16, 1.4, 8.19], [3.77, 0.17, 8.78], [3.78, 2.76, 8.78], [1.29, 0.06, 9.53], [1.22, 2.64, 9.53], [4.75, 1.4, 10.15], [2.79, 3.99, 10.15], [4.15, 4.88, 11.27], [3.4, 2.29, 11.27], [0.86, 1.37, 11.93], [1.66, 3.96, 11.93], [0.22, 4.83, 13.03], [2.29, 2.24, 13.03], [3.74, 1.0, 13.76], [3.81, 3.58, 13.76], [1.29, 0.89, 14.32], [1.23, 3.47, 14.32], [4.81, 2.23, 15.05], [2.74, 4.81, 15.05], [4.17, 0.5, 16.18], [3.38, 3.08, 16.18], [0.86, 2.21, 16.79], [1.65, 4.8, 16.79], [0.22, 0.48, 17.92], [2.29, 3.06, 17.92], [3.74, 1.82, 18.65], [3.81, 4.41, 18.65], [1.29, 1.71, 19.21], [1.23, 4.3, 19.21], [4.81, 3.05, 19.94], [2.74, 0.46, 19.94], [4.18, 1.31, 21.06], [3.35, 3.88, 21.04], [0.85, 3.03, 21.7], [1.66, 0.44, 21.7], [0.24, 1.27, 22.82], [2.25, 3.87, 22.79], [3.72, 2.63, 23.46], [3.82, 0.08, 23.54], [1.25, 2.54, 24.18], [1.24, 5.13, 24.14], [4.71, 3.9, 24.72], [2.8, 1.29, 24.79], [3.88, 2.5, 25.96], [3.68, 5.06, 25.84], [1.17, 5.38, 7.05], [1.35, 7.97, 7.05], [0.36, 9.16, 8.19], [2.16, 6.58, 8.19], [3.77, 5.35, 8.78], [3.78, 7.93, 8.78], [1.29, 5.23, 9.53], [1.22, 7.82, 9.53], [4.75, 6.57, 10.15], [2.79, 9.16, 10.15], [4.15, 10.05, 11.27], [3.4, 7.46, 11.27], [0.86, 6.55, 11.93], [1.66, 9.13, 11.93], [0.22, 10.0, 13.03], [2.29, 7.42, 13.03], [3.74, 6.17, 13.76], [3.81, 8.76, 13.76], [1.29, 6.06, 14.32], [1.23, 8.65, 14.32], [4.81, 7.4, 15.05], [2.74, 9.99, 15.05], [4.17, 5.67, 16.18], [3.38, 8.26, 16.18], [0.86, 7.38, 16.79], [1.65, 9.97, 16.79], [0.22, 5.65, 17.92], [2.29, 8.24, 17.92], [3.74, 6.99, 18.65], [3.81, 9.58, 18.65], [1.29, 6.88, 19.21], [1.23, 9.47, 19.21], [4.81, 8.22, 19.94], [2.74, 5.64, 19.94], [4.18, 6.5, 21.04], [3.39, 9.09, 21.07], [0.9, 8.2, 21.7], [1.65, 5.61, 21.68], [0.25, 6.5, 22.79], [2.3, 9.08, 22.85], [3.76, 7.81, 23.47], [3.83, 5.2, 23.36], [1.28, 7.72, 24.18], [1.24, 10.32, 24.16], [4.86, 9.07, 25.06], [2.84, 6.49, 24.65], [3.84, 7.41, 26.0], [3.34, 10.12, 25.94], [3.48, 9.83, 46.36], [4.77, 1.21, 46.63], [2.32, 1.21, 46.72], [1.0, 1.21, 45.01], [2.17, 9.83, 44.79], [4.67, 9.83, 44.72], [3.97, 9.83, 42.7], [0.4, 1.21, 42.89], [2.89, 1.21, 42.76], [1.44, 1.21, 40.97], [2.72, 9.83, 40.97], [0.16, 9.83, 40.97], [3.96, 9.83, 39.12], [0.2, 1.21, 39.12], [2.68, 1.21, 39.12], [1.44, 1.21, 37.28], [2.72, 9.83, 37.28], [0.16, 9.83, 37.28], [3.96, 9.83, 35.43], [0.2, 1.21, 35.43], [2.68, 1.21, 35.43], [1.44, 1.21, 33.58], [2.72, 9.83, 33.58], [0.16, 9.83, 33.58], [4.02, 9.87, 31.72], [0.34, 1.13, 31.65], [2.83, 1.24, 31.84], [1.31, 1.2, 29.69], [2.73, 9.98, 29.94], [0.18, 9.63, 29.69], [3.83, 9.97, 28.04], [0.03, 1.29, 28.11], [2.54, 1.24, 27.96], [3.48, 2.93, 46.36], [4.77, 4.66, 46.63], [2.32, 4.66, 46.72], [1.0, 4.66, 45.01], [2.17, 2.93, 44.79], [4.67, 2.93, 44.72], [3.97, 2.94, 42.7], [0.4, 4.66, 42.89], [2.89, 4.66, 42.76], [1.44, 4.66, 40.97], [2.72, 2.94, 40.97], [0.16, 2.94, 40.97], [3.96, 2.94, 39.12], [0.2, 4.66, 39.12], [2.68, 4.66, 39.12], [1.44, 4.66, 37.28], [2.72, 2.94, 37.28], [0.16, 2.94, 37.28], [3.96, 2.94, 35.43], [0.2, 4.66, 35.43], [2.68, 4.66, 35.43], [1.44, 4.66, 33.58], [2.72, 2.94, 33.58], [0.16, 2.94, 33.58], [3.93, 2.94, 31.75], [0.31, 4.84, 31.59], [2.78, 4.62, 31.87], [1.3, 4.7, 29.65], [2.55, 2.95, 29.9], [0.01, 2.98, 29.93], [3.79, 2.92, 28.2], [0.07, 4.53, 27.95], [2.55, 4.67, 27.99], [3.48, 6.38, 46.36], [4.77, 8.11, 46.63], [2.32, 8.11, 46.72], [1.0, 8.11, 45.01], [2.17, 6.38, 44.79], [4.67, 6.38, 44.72], [3.97, 6.39, 42.7], [0.4, 8.11, 42.89], [2.89, 8.11, 42.76], [1.44, 8.11, 40.97], [2.72, 6.39, 40.97], [0.16, 6.39, 40.97], [3.96, 6.39, 39.12], [0.2, 8.11, 39.12], [2.68, 8.11, 39.12], [1.44, 8.11, 37.28], [2.72, 6.39, 37.28], [0.16, 6.39, 37.28], [3.96, 6.39, 35.43], [0.2, 8.11, 35.43], [2.68, 8.11, 35.43], [1.44, 8.11, 33.58], [2.72, 6.39, 33.58], [0.16, 6.39, 33.58], [3.92, 6.35, 31.82], [0.29, 8.05, 31.71], [2.75, 8.13, 31.72], [1.65, 8.12, 29.93], [2.81, 6.24, 29.96], [0.31, 6.65, 29.29], [3.82, 6.23, 27.94], [0.47, 9.2, 26.76], [2.88, 8.1, 28.23]], "largest_force_eV_per_A": 0.017}, "notes_on_the_results": {"warnings": ["In the slab of ZrO₂, the elements' potentials have shifted from the bulk's by amounts that differ by 0.29 eV, and their mean places its edges.", "The joined cell has rearranged, moving an atom of O in ZrO₂ by 1.7 Å, and another search could end elsewhere.", "The crystals have begun to react or mix, and the values include that. These atoms have lost at least half of their shortest bonds to their own crystal, and are bonded to the other: 1 O of ZrO₂ (from Zr to Ta)."]}, "run_times": ["structure search with the learned potential PET-MAD and D3 (195 atoms): 702 s on 16 vCPUs (AMD EPYC).", "r²SCAN+rVV10 potentials and edges of a bulk crystal in our DFT code, 2 runs (3 to 12 atoms): 3 to 6 s each on 16 vCPUs (AMD EPYC).", "HSE06 band edges of a bulk crystal in our DFT code, 2 runs (3 to 12 atoms): 7 to 8 s each on 16 vCPUs (AMD EPYC, Intel Xeon).", "r²SCAN+rVV10 relaxation of a slab in our DFT code, 3 runs (96 to 195 atoms): 60 to 1,238 s each on 16 vCPUs (AMD EPYC, Intel Xeon).", "r²SCAN+rVV10 single point of a slab in our DFT code, 3 runs (96 to 195 atoms): 31 to 189 s each on 16 vCPUs (AMD EPYC, Intel Xeon)."]}